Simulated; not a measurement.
{"material": "R-3m Sr₃P₂O₈(01-12) on Cmcm La₃TaO₇(001)", "family": "junctions of semiconductors and insulators", "design": {"substrate": "La3TaO7", "film": "Sr3P2O8", "fit": 1}, "method": "One abrupt interface between two stoichiometric slabs in vacuum, at 0 K, with the film strained to the substrate. Indices are on the axes of each space group's standard setting. Each crystal was relaxed beforehand in r²SCAN+rVV10 in VASP. The learned potential PET-MAD ranked its faces and endings, and with D3 chose the arrangement, and but for magnetic metals and some other magnets set the film's thinning and inner displacements and each slab's far face, which DFT holds as they are. r²SCAN+rVV10 in our DFT code (PAW, 480 eV, dipole correction) relaxed up to 6 Å on each side of the interface, and the same atoms of each slab alone, for up to three pairs of endings. The values are those of the pair with the highest work of separation less the cost of its two cuts, which is the potential's less what the bare slabs gain in DFT. That pair's bare substrate is then looked up in a table, made once beforehand, of the slabs that this library's calculations relaxed for the same cut of that face. The lowest in the same cell and on the same k-mesh is taken, unless one on another mesh, or in a smaller cell that tiles this one, is clearly lower. Any with more paired anions is passed over. The table's slab is run as it stands, in this cell and on this k-mesh, and here it's 0.14 J/m² lower than the search's own. So the work of separation, the substrate's bare levels and the dipole are that slab's. The bare film is the search's own, and may not be its lowest. The field that carries the joined cell's band edges to the interface is still fitted with the search's own slab. Band edges are those of the unstrained bulk crystals in HSE06, plus any spin–orbit shift, lined up by the atoms' potentials in each slab's middle, and followed to the interface along any field there. The spin–orbit shifts of La₃TaO₇ and Sr₃P₂O₈ are from r²SCAN in VASP.", "check_against_measurements": {"summary": "The valence offsets were compared with published measurements on 103 pairs, whatever face was measured, and the conduction offsets on 40, many of them derived from measured gaps. They were 0.91 and 0.93 eV off (root mean square). Half of the valence offsets were within 0.38 eV, but 19 missed by over 1 eV, and the worst by 3.9 eV. Sorted afterwards, those with a face that is said to be made neutral by a partly filled plane, or with a warning of a field, did no better than predicting no change, and those with a gap of over 6 eV were about 1.2 eV off. The work and the dipole are unchecked. About a fifth of the library was added after this comparison: most of its magnets, ordered alloys and semimetals, every crystal of over 24 atoms, and those with Pr, Nd or a noble gas.", "properties": {"valence offset": {"bar": "missed, with a mean error in a change of 0.92 eV, against a bar of 0.35 and 1.76 for predicting no change", "least_change_taken_as_resolved": "0.95 eV"}, "conduction offset": {"bar": "missed, with a mean error in a change of 0.70 eV, against a bar of 0.35 and 1.42 for predicting no change", "least_change_taken_as_resolved": "0.95 eV"}}}, "known_limit": "Our DFT code often warns that a k-mesh, which is shifted off Γ, lacks the crystal's symmetry. For 107 bulk crystals with that warning, the HSE06 gaps were within 0.1 eV of VASP's. Its effect on the slabs is untested.", "warnings": ["Nothing tests how far the two crystals would react in time, or whether this interface could be grown. Other faces, endings or oxygen contents can give very different values."], "caution": "Some of these results are doubtful; see the notes after them.", "substrate": {"formula": "La3TaO7", "space_group": "Cmcm", "lattice_lengths_A": [11.17, 7.529, 7.749], "face": "(001)", "cells_in_the_ending": 1, "outer_planes_before_relaxing": "LaTaO₂, O₂ at 0.5 Å, La₂O₃ at 2.2 Å", "on_the_relaxed_bare_face": "each element's outermost atom lies at a depth of 0.0 Å for O, 0.5 Å for La and 0.9 Å for Ta", "hse06_gap_eV": 4.93, "r2scan_rvv10_gap_without_spin_orbit_coupling_eV": 3.94, "spin_orbit_coupling_included": true, "bare_ionisation_energy_eV": 5.85, "bare_electron_affinity_eV": 0.93}, "film": {"formula": "Sr3P2O8", "space_group": "R-3m", "lattice_lengths_A": [5.363, 5.363, 19.742], "face": "(01-12)", "cells_in_the_ending": 1, "outer_planes_before_relaxing": "SrO, O at 0.4 Å, P at 1.1 Å, SrO₄ at 1.9 Å", "on_the_relaxed_bare_face": "each element's outermost atom lies at a depth of 0.0 Å for O, 0.6 Å for Sr and 1.1 Å for P", "note": "The lattice lengths are the unstrained crystal's, and the bare levels the strained film's.", "hse06_gap_eV": 7.53, "r2scan_rvv10_gap_without_spin_orbit_coupling_eV": 6.48, "spin_orbit_coupling_included": true, "bare_ionisation_energy_eV": 7.2, "bare_electron_affinity_eV": -0.34}, "fit": "2 cells of Sr₃P₂O₈(01-12) on 2 of La₃TaO₇(001), with [01-1-1] along [010], in 84.1 Å² and 240 atoms; the film is strained by +4.1% and +3.5% in the plane and −2.2% along its normal", "values": {"valence_offset_eV": -1.11, "conduction_offset_eV": 1.5, "work_of_separation_J_per_m2": 1.36, "shortest_distance_across_A": 2.12, "interface_dipole_eV": 0.24, "alignment": "straddling (type I), with the lower conduction edge in La₃TaO₇ and the higher valence edge in La₃TaO₇"}, "standard_errors": {}, "definitions": {"valence_offset_eV": "The film's valence edge less the substrate's.", "conduction_offset_eV": "The film's conduction edge less the substrate's.", "work_of_separation_J_per_m2": "The energy to part the interface into two relaxed slabs, with the film still strained.", "shortest_distance_across_A": "The shortest distance between an atom of the substrate and one of the film.", "interface_dipole_eV": "How far joining raises the film's levels against the substrate's, from where a common vacuum level puts them."}, "search": ["the learned potential PET-MAD, with D3's dispersion, relaxed 32 placings of 2 pairs of endings, and has a work of separation of 1.58 J/m² for this one, against its own bare slabs", "La₃TaO₇ ends, before relaxing and in one cell of its face, in LaTaO₂, O₂ at 0.5 Å, La₂O₃ at 2.2 Å", "Sr₃P₂O₈ ends, before relaxing and in one cell of its face, in SrO, O at 0.4 Å, P at 1.1 Å, SrO₄ at 1.9 Å"], "other_endings": ["with La₃TaO₇ ending in La₂O₃, LaTaO₂ at 1.8 Å, O₂ at 2.2 Å, the search's own cells rank 0.22 J/m² behind in the same DFT, and that pair was taken no further"], "bonding": "shortest distance across 2.12 Å (O–Ta, the film's atom first); contacts within 1.17 times their covalent radii and 0.7 Å of both atoms' shortest: O–Ta 2.4 per nm² at 2.12 Å, O–La 2.4 per nm² at 2.35–2.52 Å, Sr–O 7.1 per nm² at 2.46–2.83 Å", "structure": {"cell_A": [[-4.208, 6.243, 0.0], [-9.263, -6.243, 0.0], [0.0, 0.0, 53.76]], "symbols": "La La O O O O O La Ta O O La La O O O O O La Ta O O La La O O O O O La Ta O O La La O O O O O La Ta O O La La O O O O O La Ta O O La La O O O O O La Ta O O La La O O O O O La Ta O O La La O O O O O La Ta O O La La O O O O O La Ta O O La La O O O O O La Ta O O O Sr O P O O Sr O O P O Sr O O Sr O P O O Sr O O P O Sr O O Sr O P O O Sr O O P O Sr O O Sr O P O O Sr O O P O Sr O O Sr O P O O Sr O O P O Sr O O Sr O P O O Sr O O P O Sr O O Sr O P O O Sr O O P O Sr O O Sr O P O O Sr O O P O Sr O O Sr O P O O Sr O O P O Sr O O Sr O P O O Sr O O P O Sr O", "substrate_atoms": 110, "positions_from_the_learned_potential_A": [[-8.6, -3.04, 7.25], [-3.22, 0.59, 7.24], [-1.79, 2.66, 7.17], [-5.43, 1.07, 7.2], [-8.21, -0.8, 7.2], [-4.06, 3.55, 8.73], [-11.03, -1.14, 8.73], [-6.63, -0.16, 8.93], [-2.13, 3.15, 9.0], [-9.45, -3.38, 9.37], [-2.59, 1.25, 9.36], [-5.03, 2.92, 10.98], [-10.09, -0.49, 10.98], [-2.4, 3.56, 10.97], [-7.81, -0.98, 10.93], [-5.42, 0.62, 10.94], [-9.43, -3.5, 12.62], [-2.48, 1.19, 12.62], [-6.74, 0.0, 12.89], [-2.1, 3.12, 12.89], [-4.04, 3.5, 13.15], [-10.99, -1.19, 13.15], [-8.42, -2.96, 14.82], [-3.36, 0.46, 14.82], [-11.09, -3.53, 14.82], [-5.64, 0.97, 14.82], [-8.05, -0.65, 14.82], [-4.04, 3.5, 16.49], [-10.99, -1.19, 16.49], [-6.74, 0.0, 16.76], [-2.1, 3.12, 16.76], [-9.43, -3.5, 17.03], [-2.48, 1.19, 17.03], [-5.05, 2.96, 18.7], [-10.11, -0.46, 18.7], [-11.64, -2.72, 18.7], [-7.83, -0.97, 18.7], [-5.43, 0.65, 18.7], [-9.44, -3.52, 20.37], [-2.63, 1.23, 20.31], [-6.72, -0.04, 20.64], [-2.08, 3.06, 20.67], [-4.03, 3.58, 20.88], [-11.01, -1.2, 20.87], [-8.46, -2.95, 22.71], [-3.45, 0.44, 22.63], [-1.86, 2.54, 22.56], [-5.73, 0.96, 22.69], [-7.97, -0.66, 22.56], [-3.77, 3.72, 24.18], [-10.32, -1.6, 23.93], [-6.78, -0.09, 24.53], [-11.28, -3.12, 24.57], [-9.31, -3.87, 24.81], [-2.41, 1.13, 24.77], [-6.08, 3.21, 7.25], [-9.95, 0.59, 7.24], [-8.53, 2.66, 7.17], [-7.96, -5.18, 7.2], [-1.47, -0.8, 7.2], [-6.59, -2.69, 8.73], [-4.29, -1.14, 8.73], [-13.36, -0.16, 8.93], [-4.65, -3.09, 9.0], [-6.92, 2.86, 9.37], [-9.32, 1.25, 9.36], [-7.55, -3.32, 10.98], [-3.35, -0.49, 10.98], [-4.93, -2.68, 10.97], [-5.28, 5.26, 10.93], [-12.16, 0.62, 10.94], [-6.9, 2.74, 12.62], [-9.21, 1.19, 12.62], [0.0, 0.0, 12.89], [-4.63, -3.12, 12.89], [-6.57, -2.74, 13.15], [-4.26, -1.19, 13.15], [-5.9, 3.29, 14.82], [-10.1, 0.46, 14.82], [-8.57, 2.72, 14.82], [-8.17, -5.27, 14.82], [-1.31, -0.65, 14.82], [-6.57, -2.74, 16.49], [-4.26, -1.19, 16.49], [0.0, 0.0, 16.76], [-4.63, -3.12, 16.76], [-6.9, 2.74, 17.03], [-9.21, 1.19, 17.03], [-7.57, -3.29, 18.7], [-3.37, -0.46, 18.7], [-4.9, -2.72, 18.7], [-5.3, 5.27, 18.7], [-12.16, 0.65, 18.7], [-6.91, 2.8, 20.36], [-9.19, 1.2, 20.4], [-13.4, -0.08, 20.61], [-4.64, -3.11, 20.62], [-6.57, -2.75, 20.89], [-4.37, -1.13, 20.87], [-5.79, 3.27, 22.57], [-10.08, 0.36, 22.61], [-8.51, 2.9, 22.55], [-8.18, -5.34, 22.58], [-1.43, -0.66, 22.41], [-6.6, -2.58, 24.39], [-4.56, -0.95, 24.5], [-0.23, 0.09, 24.29], [-4.62, -2.99, 24.41], [-6.91, 3.4, 24.65], [-9.21, 1.36, 24.61], [-9.16, -5.55, 46.59], [-11.0, 1.52, 46.01], [-10.28, -3.31, 46.0], [-9.85, -4.69, 45.53], [-4.3, 4.07, 44.71], [-11.39, -0.66, 44.6], [-9.06, -1.72, 44.47], [-8.77, -4.4, 44.39], [-1.78, 0.74, 44.87], [-12.4, -1.58, 43.86], [-11.62, -2.72, 43.17], [-11.02, 1.21, 42.73], [-3.82, 5.54, 42.75], [-8.25, -2.69, 42.29], [-1.08, 1.55, 42.32], [-9.67, -0.64, 41.91], [-8.89, -1.77, 41.22], [-8.11, -5.23, 40.56], [-1.36, -0.69, 40.56], [-12.36, -1.65, 40.44], [-3.12, 1.94, 40.34], [-9.88, -2.6, 40.34], [-2.34, -1.52, 39.68], [-5.77, 3.58, 39.0], [-10.2, -4.83, 38.73], [-7.61, -3.71, 38.62], [-11.72, -2.57, 38.17], [-9.13, -1.45, 38.06], [-13.13, -0.5, 37.79], [-12.35, -1.64, 37.11], [-2.31, 1.15, 36.45], [-9.45, -3.67, 36.45], [-6.98, -4.63, 36.34], [-11.21, -1.05, 36.23], [-4.07, 3.78, 36.23], [-10.43, -4.51, 35.57], [-9.65, -5.64, 34.89], [-9.03, -1.58, 34.62], [-1.8, 2.67, 34.51], [-10.55, 0.69, 34.06], [-12.59, -1.31, 33.95], [-7.75, -3.48, 33.68], [-6.97, -4.62, 33.0], [-10.4, -1.84, 32.34], [-3.65, 2.71, 32.34], [-10.44, -4.5, 32.23], [-5.41, 5.33, 32.12], [-12.17, 0.79, 32.12], [-4.64, 1.89, 31.46], [-3.9, 0.75, 30.74], [-3.22, 4.75, 30.61], [-9.9, -0.28, 30.43], [-0.59, 0.64, 29.92], [-7.21, -4.31, 29.84], [-11.13, -3.44, 29.58], [-1.15, 1.64, 28.86], [-4.52, 4.41, 27.32], [-11.73, -0.78, 28.41], [-9.32, -1.46, 28.32], [-9.18, -4.04, 28.1], [-2.18, 0.85, 28.01], [-12.36, -1.29, 27.11], [-11.43, -2.44, 26.54], [-7.23, -4.02, 26.3], [-12.28, -0.12, 26.13], [-4.53, -2.43, 46.59], [-6.37, 4.64, 46.01], [-5.65, -0.19, 46.0], [-5.22, -1.57, 45.53], [-8.93, 0.94, 44.71], [-6.76, 2.46, 44.6], [-4.43, 1.4, 44.47], [-4.14, -1.28, 44.39], [-6.41, -2.38, 44.87], [-7.77, 1.55, 43.86], [-6.99, 0.4, 43.17], [-6.38, 4.34, 42.73], [-8.45, 2.42, 42.75], [-3.61, 0.44, 42.29], [-5.71, -1.58, 42.32], [-5.04, 2.48, 41.91], [-4.26, 1.35, 41.22], [-3.48, -2.11, 40.56], [-5.99, -3.81, 40.56], [-7.73, 1.47, 40.44], [-7.75, -1.19, 40.34], [-5.25, 0.52, 40.34], [-6.97, -4.64, 39.68], [-10.4, 0.46, 39.0], [-5.57, -1.71, 38.73], [-2.98, -0.59, 38.62], [-7.09, 0.55, 38.17], [-4.49, 1.67, 38.06], [-8.5, 2.62, 37.79], [-7.72, 1.48, 37.11], [-6.94, -1.98, 36.45], [-4.82, -0.55, 36.45], [-2.35, -1.51, 36.34], [-6.58, 2.07, 36.23], [-8.71, 0.66, 36.23], [-5.8, -1.38, 35.57], [-5.02, -2.52, 34.89], [-4.4, 1.55, 34.62], [-6.44, -0.46, 34.51], [-5.92, 3.81, 34.06], [-7.95, 1.81, 33.95], [-3.12, -0.36, 33.68], [-2.34, -1.5, 33.0], [-5.77, 1.28, 32.34], [-8.28, -0.42, 32.34], [-5.81, -1.38, 32.23], [-10.04, 2.21, 32.12], [-7.53, 3.92, 32.12], [-9.27, -1.23, 31.47], [-8.52, -2.36, 30.73], [-7.92, 1.68, 30.55], [-5.22, 2.86, 30.38], [-5.31, -2.26, 29.88], [-2.66, -1.13, 29.86], [-6.65, -0.14, 29.53], [-5.91, -1.29, 28.82], [-9.17, 1.34, 28.19], [-7.17, 2.93, 28.39], [-4.75, 1.86, 28.16], [-4.73, -0.66, 28.02], [-6.91, -2.1, 27.94], [-8.06, 2.1, 27.42], [-7.11, 1.14, 26.68], [-2.9, -0.98, 26.37], [-8.78, 3.13, 26.5]], "relaxed_positions_A": [[-8.6, -3.04, 7.25], [-3.22, 0.59, 7.24], [-1.79, 2.66, 7.17], [-5.43, 1.07, 7.2], [-8.21, -0.8, 7.2], [-4.06, 3.55, 8.73], [-11.03, -1.14, 8.73], [-6.63, -0.16, 8.93], [-2.13, 3.15, 9.0], [-9.45, -3.38, 9.37], [-2.59, 1.25, 9.36], [-5.03, 2.92, 10.98], [-10.09, -0.49, 10.98], [-2.4, 3.56, 10.97], [-7.81, -0.98, 10.93], [-5.42, 0.62, 10.94], [-9.43, -3.5, 12.62], [-2.48, 1.19, 12.62], [-6.74, 0.0, 12.89], [-2.1, 3.12, 12.89], [-4.04, 3.5, 13.15], [-10.99, -1.19, 13.15], [-8.42, -2.96, 14.82], [-3.36, 0.46, 14.82], [-11.09, -3.53, 14.82], [-5.64, 0.97, 14.82], [-8.05, -0.65, 14.82], [-4.04, 3.5, 16.49], [-10.99, -1.19, 16.49], [-6.74, 0.0, 16.76], [-2.1, 3.12, 16.76], [-9.43, -3.5, 17.03], [-2.48, 1.19, 17.03], [-5.05, 2.96, 18.7], [-10.11, -0.46, 18.7], [-11.64, -2.72, 18.7], [-7.83, -0.97, 18.7], [-5.43, 0.65, 18.7], [-9.43, -3.55, 20.39], [-2.54, 1.19, 20.33], [-6.74, -0.0, 20.63], [-2.09, 3.09, 20.67], [-4.03, 3.52, 20.91], [-10.97, -1.22, 20.9], [-8.49, -2.92, 22.7], [-3.44, 0.48, 22.61], [-1.85, 2.55, 22.58], [-5.72, 0.98, 22.69], [-7.97, -0.62, 22.57], [-3.8, 3.72, 24.2], [-10.37, -1.57, 23.93], [-6.77, -0.07, 24.5], [-11.3, -3.1, 24.56], [-9.32, -3.83, 24.83], [-2.42, 1.14, 24.79], [-6.08, 3.21, 7.25], [-9.95, 0.59, 7.24], [-8.53, 2.66, 7.17], [-7.96, -5.18, 7.2], [-1.47, -0.8, 7.2], [-6.59, -2.69, 8.73], [-4.29, -1.14, 8.73], [-13.36, -0.16, 8.93], [-4.65, -3.09, 9.0], [-6.92, 2.86, 9.37], [-9.32, 1.25, 9.36], [-7.55, -3.32, 10.98], [-3.35, -0.49, 10.98], [-4.93, -2.68, 10.97], [-5.28, 5.26, 10.93], [-12.16, 0.62, 10.94], [-6.9, 2.74, 12.62], [-9.21, 1.19, 12.62], [0.0, 0.0, 12.89], [-4.63, -3.12, 12.89], [-6.57, -2.74, 13.15], [-4.26, -1.19, 13.15], [-5.9, 3.29, 14.82], [-10.1, 0.46, 14.82], [-8.57, 2.72, 14.82], [-8.17, -5.27, 14.82], [-1.31, -0.65, 14.82], [-6.57, -2.74, 16.49], [-4.26, -1.19, 16.49], [0.0, 0.0, 16.76], [-4.63, -3.12, 16.76], [-6.9, 2.74, 17.03], [-9.21, 1.19, 17.03], [-7.57, -3.29, 18.7], [-3.37, -0.46, 18.7], [-4.9, -2.72, 18.7], [-5.3, 5.27, 18.7], [-12.16, 0.65, 18.7], [-6.91, 2.79, 20.38], [-9.18, 1.2, 20.4], [-13.48, 0.03, 20.58], [-4.65, -3.09, 20.61], [-6.57, -2.76, 20.91], [-4.35, -1.13, 20.88], [-5.82, 3.3, 22.58], [-10.09, 0.4, 22.59], [-8.55, 2.88, 22.57], [-8.18, -5.32, 22.58], [-1.43, -0.64, 22.43], [-6.62, -2.54, 24.42], [-4.56, -0.94, 24.52], [-0.22, 0.13, 24.28], [-4.64, -2.99, 24.42], [-6.94, 3.38, 24.67], [-9.3, 1.38, 24.65], [-9.16, -5.58, 46.63], [-10.99, 1.49, 46.04], [-10.27, -3.34, 46.04], [-9.85, -4.72, 45.57], [-4.29, 4.04, 44.74], [-11.39, -0.69, 44.64], [-9.06, -1.74, 44.5], [-8.77, -4.43, 44.42], [-1.77, 0.71, 44.91], [-12.4, -1.6, 43.89], [-11.61, -2.75, 43.21], [-11.01, 1.19, 42.77], [-3.81, 5.51, 42.79], [-8.24, -2.71, 42.33], [-1.08, 1.52, 42.36], [-9.66, -0.67, 41.95], [-8.89, -1.8, 41.26], [-8.1, -5.26, 40.6], [-1.35, -0.72, 40.59], [-12.35, -1.68, 40.48], [-3.11, 1.91, 40.37], [-9.87, -2.63, 40.37], [-2.33, -1.55, 39.71], [-5.76, 3.56, 39.04], [-10.2, -4.86, 38.77], [-7.6, -3.74, 38.66], [-11.71, -2.6, 38.2], [-9.12, -1.47, 38.09], [-13.12, -0.53, 37.83], [-12.35, -1.66, 37.15], [-2.3, 1.12, 36.49], [-9.44, -3.7, 36.49], [-6.97, -4.66, 36.37], [-11.2, -1.08, 36.26], [-4.07, 3.75, 36.27], [-10.42, -4.53, 35.6], [-9.65, -5.67, 34.93], [-9.02, -1.6, 34.66], [-1.8, 2.64, 34.55], [-10.54, 0.66, 34.09], [-12.58, -1.34, 33.98], [-7.74, -3.51, 33.72], [-6.97, -4.65, 33.04], [-10.39, -1.87, 32.38], [-3.64, 2.68, 32.38], [-10.43, -4.52, 32.26], [-5.4, 5.3, 32.15], [-12.16, 0.77, 32.16], [-4.62, 1.85, 31.49], [-3.88, 0.7, 30.81], [-3.23, 4.72, 30.6], [-9.88, -0.31, 30.46], [-0.59, 0.62, 29.96], [-7.19, -4.35, 29.83], [-11.12, -3.46, 29.64], [-1.15, 1.62, 28.91], [-4.5, 4.37, 27.47], [-11.68, -0.76, 28.45], [-9.31, -1.48, 28.35], [-9.19, -4.05, 28.14], [-2.19, 0.84, 28.06], [-12.36, -1.3, 27.18], [-11.44, -2.41, 26.56], [-7.24, -4.02, 26.29], [-12.37, -0.11, 26.2], [-4.52, -2.46, 46.63], [-6.36, 4.61, 46.04], [-5.64, -0.22, 46.04], [-5.22, -1.6, 45.57], [-8.92, 0.92, 44.74], [-6.76, 2.43, 44.64], [-4.43, 1.38, 44.5], [-4.13, -1.31, 44.42], [-6.4, -2.41, 44.91], [-7.76, 1.52, 43.89], [-6.98, 0.38, 43.21], [-6.38, 4.31, 42.77], [-8.44, 2.39, 42.79], [-3.61, 0.41, 42.33], [-5.71, -1.6, 42.36], [-5.03, 2.45, 41.95], [-4.26, 1.32, 41.26], [-3.47, -2.14, 40.6], [-5.98, -3.84, 40.59], [-7.72, 1.45, 40.48], [-7.74, -1.21, 40.37], [-5.24, 0.49, 40.37], [-6.96, -4.67, 39.71], [-10.39, 0.44, 39.04], [-5.56, -1.74, 38.77], [-2.97, -0.62, 38.66], [-7.08, 0.53, 38.2], [-4.49, 1.65, 38.09], [-8.49, 2.6, 37.83], [-7.71, 1.46, 37.15], [-6.93, -2.0, 36.49], [-4.81, -0.58, 36.49], [-2.34, -1.54, 36.37], [-6.57, 2.05, 36.26], [-8.7, 0.63, 36.27], [-5.79, -1.41, 35.6], [-5.01, -2.55, 34.93], [-4.39, 1.52, 34.66], [-6.43, -0.48, 34.55], [-5.91, 3.78, 34.09], [-7.95, 1.78, 33.98], [-3.11, -0.39, 33.72], [-2.34, -1.53, 33.04], [-5.76, 1.26, 32.38], [-8.27, -0.44, 32.38], [-5.8, -1.4, 32.26], [-10.03, 2.18, 32.15], [-7.53, 3.89, 32.16], [-9.25, -1.26, 31.5], [-8.5, -2.4, 30.79], [-7.91, 1.66, 30.56], [-5.2, 2.81, 30.41], [-5.29, -2.3, 29.93], [-2.65, -1.16, 29.85], [-6.63, -0.18, 29.59], [-5.89, -1.33, 28.87], [-9.16, 1.32, 28.22], [-7.16, 2.9, 28.41], [-4.77, 1.83, 28.17], [-4.71, -0.7, 28.07], [-6.89, -2.14, 28.01], [-8.06, 2.09, 27.44], [-7.12, 1.12, 26.7], [-2.9, -0.98, 26.35], [-8.78, 3.13, 26.53]], "largest_force_eV_per_A": 0.075}, "notes_on_the_results": {"warnings": ["In the slab of Sr₃P₂O₈, the elements' potentials have shifted from the bulk's by amounts that differ by 0.29 eV, and their mean places its edges.", "Alone, the slab of La₃TaO₇ has rearranged, moving an atom of O by 2.5 Å. Its bare levels are that slab's, and the work is measured against it.", "The method joins the film to the table's slab again only where under 0.5 J/m² of work is left, so this joined cell is the search's own, and may not be the lowest. A lower one would have a higher work, and could have another line-up and dipole.", "The comparison with measurements had each search's own bare slabs and joined cell, so it doesn't test a work that is found this way."]}, "run_times": ["structure search with the learned potential PET-MAD and D3 (240 atoms): 999 s on 16 vCPUs (AMD EPYC).", "r²SCAN+rVV10 potentials and edges of a bulk crystal in our DFT code, 2 runs (13 to 22 atoms): 6 to 7 s each on 16 vCPUs (AMD EPYC).", "HSE06 band edges of a bulk crystal in our DFT code (22 atoms): 7 s on 60 vCPUs (AMD EPYC).", "HSE06 band edges of a bulk crystal in our DFT code (13 atoms): 11 s on 16 vCPUs (AMD EPYC).", "r²SCAN+rVV10 relaxation of a slab in our DFT code, 5 runs (110 to 240 atoms): 62 to 910 s each on 16 vCPUs (AMD EPYC, Intel Xeon).", "r²SCAN+rVV10 single point of a slab in our DFT code, 5 runs (110 to 240 atoms): 55 to 292 s each on 16 vCPUs (AMD EPYC, Intel Xeon).", "r²SCAN+rVV10 single point of the table's slab in our DFT code (110 atoms): 121 s on 16 vCPUs (AMD EPYC).", "HSE06 band edges of La₃TaO₇, at listed points and over the zone, in our DFT code (22 atoms): 24 s on 16 vCPUs (AMD EPYC).", "HSE06 band edges of Sr₃P₂O₈, at listed points and over the zone, in our DFT code (13 atoms): 11 s on 16 vCPUs (AMD EPYC)."]}